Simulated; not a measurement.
{"material": "Pnnm RuSb₂(010) on P-3m1 BaMg₂As₂(10-11)", "family": "junctions of semiconductors and insulators", "design": {"substrate": "BaMg2As2", "film": "RuSb2", "fit": 1}, "method": "One abrupt interface between two stoichiometric slabs in vacuum, at 0 K, with the film strained to the substrate. Indices are on the axes of each space group's standard setting. Each crystal was relaxed beforehand in r²SCAN+rVV10 in VASP. The learned potential PET-MAD ranked its faces and endings, and with D3 chose the arrangement, and but for magnetic metals and some other magnets set the film's thinning and inner displacements and each slab's far face, which DFT holds as they are. r²SCAN+rVV10 in our DFT code (PAW, 480 eV, dipole correction) relaxed up to 6 Å on each side of the interface, and the same atoms of each slab alone, for up to three pairs of endings. The values are those of the pair with the highest work of separation less the cost of its two cuts, which is the potential's less what the bare slabs gain in DFT. Band edges are those of the unstrained bulk crystals in HSE06, plus any spin–orbit shift from r²SCAN in VASP, lined up by the atoms' potentials in each slab's middle, and followed to the interface along any field there.", "check_against_measurements": {"summary": "The valence offsets were compared with published measurements on 103 pairs, whatever face was measured, and the conduction offsets on 40, many of them derived from measured gaps. They were 0.91 and 0.93 eV off (root mean square). Half of the valence offsets were within 0.38 eV, but 19 missed by over 1 eV, and the worst by 3.9 eV. Sorted afterwards, those with a face that is said to be made neutral by a partly filled plane, or with a warning of a field, did no better than predicting no change, and those with a gap of over 6 eV were about 1.2 eV off. The work and the dipole are unchecked. About a fifth of the library was added after this comparison: most of its magnets, ordered alloys and semimetals, every crystal of over 24 atoms, and those with Pr, Nd or a noble gas.", "properties": {"valence offset": {"bar": "missed, with a mean error in a change of 0.92 eV, against a bar of 0.35 and 1.76 for predicting no change", "least_change_taken_as_resolved": "0.95 eV"}, "conduction offset": {"bar": "missed, with a mean error in a change of 0.70 eV, against a bar of 0.35 and 1.42 for predicting no change", "least_change_taken_as_resolved": "0.95 eV"}}}, "warnings": ["Nothing tests how far the two crystals would react in time, or whether this interface could be grown. Other faces, endings or oxygen contents can give very different values."], "caution": "Some of these results are doubtful; see the notes after them.", "substrate": {"formula": "BaMg2As2", "space_group": "P-3m1", "lattice_lengths_A": [4.468, 4.468, 7.729], "face": "(10-11)", "cells_in_the_ending": 1, "outer_planes_before_relaxing": "Mg, BaAs at 0.9 Å, As at 1.2 Å, Mg at 2.0 Å", "on_the_relaxed_bare_face": "each element's outermost atom lies at a depth of 0.0 Å for Mg, 0.4 Å for As and 0.5 Å for Ba", "hse06_gap_eV": 1.57, "r2scan_rvv10_gap_without_spin_orbit_coupling_eV": 1.4, "spin_orbit_coupling_included": true, "bare_ionisation_energy_eV": 3.91, "bare_electron_affinity_eV": 2.34}, "film": {"formula": "RuSb2", "space_group": "Pnnm", "lattice_lengths_A": [5.96, 6.696, 3.201], "face": "(010)", "cells_in_the_ending": 1, "outer_planes_before_relaxing": "Sb, Ru at 0.9 Å, Sb at 1.9 Å", "on_the_relaxed_bare_face": "each element's outermost atom lies at a depth of 0.0 Å for Sb and 1.1 Å for Ru", "note": "The lattice lengths are the unstrained crystal's, and the bare levels the strained film's.", "hse06_gap_eV": 0.52, "r2scan_rvv10_gap_without_spin_orbit_coupling_eV": 0.17, "spin_orbit_coupling_included": true, "bare_ionisation_energy_eV": 5.33, "bare_electron_affinity_eV": 4.81}, "fit": "6 cells of RuSb₂(010) on 3 of BaMg₂As₂(10-11), with [102] along [2-1-1-3], in 115.9 Å² and 231 atoms; the film is strained by +2.2% and −0.9% in the plane and +0.0% along its normal", "values": {"valence_offset_eV": 0.25, "conduction_offset_eV": -0.81, "work_of_separation_J_per_m2": 0.57, "shortest_distance_across_A": 2.76, "interface_dipole_eV": 1.66, "alignment": "straddling (type I), with the lower conduction edge in RuSb₂ and the higher valence edge in RuSb₂"}, "standard_errors": {}, "definitions": {"valence_offset_eV": "The film's valence edge less the substrate's.", "conduction_offset_eV": "The film's conduction edge less the substrate's.", "work_of_separation_J_per_m2": "The energy to part the interface into two relaxed slabs, with the film still strained.", "shortest_distance_across_A": "The shortest distance between an atom of the substrate and one of the film.", "interface_dipole_eV": "How far joining raises the film's levels against the substrate's, from where a common vacuum level puts them."}, "search": ["the learned potential PET-MAD, with D3's dispersion, relaxed 32 placings, and has a work of separation of 0.67 J/m² for this one", "BaMg₂As₂ ends, before relaxing and in one cell of its face, in Mg, BaAs at 0.9 Å, As at 1.2 Å, Mg at 2.0 Å", "RuSb₂ ends, before relaxing and in one cell of its face, in Sb, Ru at 0.9 Å, Sb at 1.9 Å"], "other_endings": [], "bonding": "shortest distance across 2.76 Å (Sb–Mg, the film's atom first); contacts within 1.17 times their covalent radii and 0.7 Å of both atoms' shortest: Sb–Mg 3.5 per nm² at 2.76–3.19 Å, Sb–As 1.7 per nm² at 2.84–2.89 Å, Ru–Mg 1.7 per nm² at 3.15–3.24 Å, Sb–Ba 2.6 per nm² at 3.28–3.89 Å, Ru–Ba 0.9 per nm² at 3.41 Å", "structure": {"cell_A": [[2.234, 8.643, 0.0], [-13.404, 0.0, 0.0], [0.0, 0.0, 60.48]], "symbols": "Mg As Ba As Mg Mg As Ba As Mg Mg As Ba As Mg Mg As Ba As Mg Mg As Ba As Mg Mg As Ba As Mg Mg As Ba As Mg Mg As Ba As Mg Mg As Ba As Mg Mg As Ba As Mg Mg As Ba As Mg Mg As Ba As Mg Mg As Ba As Mg Mg As Ba As Mg Mg As Ba As Mg Mg As Ba As Mg Mg As Ba As Mg Mg As Ba As Mg Mg As Ba As Mg Mg As Ba As Mg Mg As Ba As Mg Sb Ru Sb Sb Ru Sb Sb Ru Sb Sb Ru Sb Sb Ru Sb Sb Ru Sb Sb Ru Sb Sb Ru Sb Sb Ru Sb Sb Ru Sb Sb Ru Sb Sb Ru Sb Sb Ru Sb Sb Ru Sb Sb Ru Sb Sb Ru Sb Sb Ru Sb Sb Ru Sb Sb Ru Sb Sb Ru Sb Sb Ru Sb Sb Ru Sb Sb Ru Sb Sb Ru Sb Sb Ru Sb Sb Ru Sb Sb Ru Sb Sb Ru Sb Sb Ru Sb Sb Ru Sb Sb Ru Sb Sb Ru Sb Sb Ru Sb Sb Ru Sb Sb Ru Sb Sb Ru Sb Sb Ru Sb Sb Ru Sb Sb Ru Sb Sb Ru Sb Sb Ru Sb Sb Ru Sb", "substrate_atoms": 105, "positions_from_the_learned_potential_A": [[-8.94, 3.12, 7.12], [-6.7, 4.41, 7.51], [-8.94, 6.92, 7.64], [-8.94, 0.69, 7.98], [-6.7, 1.92, 8.84], [-6.7, 4.85, 10.18], [-8.94, 6.15, 10.95], [-6.7, 8.62, 11.21], [-6.7, 2.46, 11.45], [-8.94, 3.74, 12.2], [-8.94, 6.6, 13.66], [-6.7, 7.89, 14.45], [-6.7, 1.71, 14.66], [-8.94, 4.18, 14.86], [-6.7, 5.48, 15.66], [-6.7, 8.33, 17.12], [-6.7, 0.98, 17.91], [-8.94, 3.45, 18.12], [-6.7, 5.92, 18.32], [-8.94, 7.21, 19.12], [-6.7, 1.42, 20.58], [-8.94, 2.71, 21.37], [-6.7, 5.18, 21.58], [-8.94, 7.65, 21.78], [-8.94, 0.3, 22.58], [-8.94, 3.15, 24.04], [-6.71, 4.4, 24.89], [-8.91, 6.93, 25.06], [-8.94, 0.72, 25.29], [-6.75, 1.97, 26.05], [-6.61, 4.89, 27.54], [-8.91, 6.09, 28.38], [-6.72, 8.48, 29.12], [-6.61, 2.48, 28.88], [-9.0, 3.56, 29.18], [-4.47, 3.12, 7.12], [-2.23, 4.41, 7.51], [-4.47, 6.92, 7.64], [-4.47, 0.69, 7.98], [-2.24, 1.92, 8.84], [-2.23, 4.85, 10.18], [-4.47, 6.15, 10.95], [-2.24, 8.62, 11.21], [-2.24, 2.46, 11.45], [-4.47, 3.74, 12.2], [-4.47, 6.6, 13.66], [-2.23, 7.89, 14.45], [-2.23, 1.71, 14.66], [-4.47, 4.18, 14.86], [-2.23, 5.48, 15.66], [-2.23, 8.33, 17.12], [-2.23, 0.98, 17.91], [-4.47, 3.45, 18.12], [-2.23, 5.92, 18.32], [-4.47, 7.21, 19.12], [-2.23, 1.42, 20.58], [-4.47, 2.71, 21.37], [-2.23, 5.18, 21.58], [-4.47, 7.65, 21.78], [-4.47, 0.3, 22.58], [-4.47, 3.15, 24.04], [-2.25, 4.45, 24.78], [-4.5, 6.92, 25.08], [-4.5, 0.74, 25.25], [-2.25, 2.04, 25.95], [-2.28, 4.93, 27.43], [-4.48, 6.18, 28.32], [-2.08, 8.63, 28.48], [-2.29, 2.51, 28.56], [-4.36, 3.85, 29.63], [-0.0, 3.12, 7.12], [-11.17, 4.41, 7.51], [-0.0, 6.92, 7.64], [-0.0, 0.69, 7.98], [-11.17, 1.92, 8.84], [-11.17, 4.85, 10.18], [-0.0, 6.15, 10.95], [-11.17, 8.62, 11.21], [-11.17, 2.46, 11.45], [0.0, 3.74, 12.2], [-0.0, 6.6, 13.66], [-11.17, 7.89, 14.45], [-11.17, 1.71, 14.66], [-0.0, 4.18, 14.86], [-11.17, 5.48, 15.66], [-11.17, 8.33, 17.12], [-11.17, 0.98, 17.91], [0.0, 3.45, 18.12], [-11.17, 5.92, 18.32], [0.0, 7.21, 19.12], [-11.17, 1.42, 20.58], [0.0, 2.71, 21.37], [-11.17, 5.18, 21.58], [-0.0, 7.65, 21.78], [0.0, 0.3, 22.58], [-0.0, 3.15, 24.04], [-11.14, 4.45, 24.79], [-0.0, 6.89, 24.99], [0.01, 0.74, 25.22], [-11.13, 2.01, 26.01], [-11.17, 4.88, 27.41], [0.05, 6.17, 28.17], [-0.08, 0.04, 28.42], [-11.18, 2.43, 28.62], [0.03, 3.77, 29.1], [-10.75, 0.79, 53.36], [-11.41, 5.93, 52.24], [-10.43, 8.29, 51.46], [-7.07, 8.3, 49.93], [-11.71, 0.2, 49.02], [-10.39, 6.52, 48.07], [-10.76, 0.75, 46.62], [-11.33, 5.97, 45.67], [-10.41, 8.3, 44.72], [-7.05, 8.3, 43.27], [-11.7, 0.2, 42.32], [-10.39, 6.52, 41.37], [-10.76, 0.75, 39.92], [-11.33, 5.97, 38.97], [-10.41, 8.3, 38.03], [-7.05, 8.3, 36.57], [-11.65, 0.24, 35.61], [-10.38, 6.56, 34.73], [-10.46, 0.91, 33.19], [-11.3, 6.14, 32.41], [-10.25, 8.41, 31.55], [-4.04, 0.79, 53.36], [-4.7, 5.93, 52.24], [-3.73, 8.29, 51.46], [-0.37, 8.3, 49.93], [-5.01, 0.2, 49.02], [-3.69, 6.52, 48.07], [-4.06, 0.75, 46.62], [-4.63, 5.97, 45.67], [-3.71, 8.3, 44.72], [-0.35, 8.3, 43.27], [-5.0, 0.2, 42.32], [-3.69, 6.52, 41.37], [-4.06, 0.75, 39.92], [-4.63, 5.97, 38.97], [-3.71, 8.3, 38.03], [-0.35, 8.3, 36.57], [-4.98, 0.19, 35.63], [-3.69, 6.47, 34.7], [-3.97, 0.74, 33.24], [-4.53, 5.84, 32.35], [-3.56, 8.11, 31.39], [-12.23, 3.67, 53.36], [-1.73, 0.17, 52.24], [-0.75, 2.53, 51.46], [-10.79, 2.53, 49.93], [0.2, 3.08, 49.02], [-0.71, 0.75, 48.07], [-12.25, 3.64, 46.62], [-1.65, 0.21, 45.67], [-0.73, 2.54, 44.72], [-10.78, 2.53, 43.27], [0.21, 3.08, 42.32], [-0.71, 0.75, 41.37], [-12.25, 3.64, 39.92], [-1.65, 0.21, 38.97], [-0.73, 2.54, 38.03], [-10.78, 2.53, 36.57], [0.22, 3.11, 35.63], [-0.67, 0.77, 34.75], [-12.22, 3.76, 33.25], [-1.52, 0.23, 32.43], [-0.73, 2.5, 31.46], [-5.53, 3.67, 53.36], [-8.43, 0.17, 52.24], [-7.45, 2.53, 51.46], [-4.09, 2.53, 49.93], [-6.5, 3.08, 49.02], [-7.41, 0.75, 48.07], [-5.55, 3.64, 46.62], [-8.35, 0.21, 45.67], [-7.43, 2.54, 44.72], [-4.08, 2.53, 43.27], [-6.49, 3.08, 42.32], [-7.41, 0.75, 41.37], [-5.55, 3.64, 39.92], [-8.35, 0.21, 38.97], [-7.43, 2.54, 38.03], [-4.08, 2.53, 36.57], [-6.51, 3.06, 35.59], [-7.38, 0.7, 34.74], [-5.53, 3.56, 33.18], [-5.85, 8.53, 32.41], [-7.65, 2.31, 31.59], [-0.32, 6.55, 53.36], [-3.21, 3.05, 52.24], [-2.24, 5.41, 51.46], [1.12, 5.41, 49.93], [-1.29, 5.96, 49.02], [-2.2, 3.63, 48.07], [-0.34, 6.52, 46.62], [-3.14, 3.09, 45.67], [-2.22, 5.42, 44.72], [1.14, 5.42, 43.27], [-1.28, 5.97, 42.32], [-2.2, 3.63, 41.37], [-0.34, 6.52, 39.92], [-3.14, 3.09, 38.97], [-2.22, 5.42, 38.03], [1.14, 5.42, 36.57], [-1.27, 5.97, 35.63], [-2.2, 3.64, 34.7], [-0.31, 6.56, 33.24], [-3.1, 3.09, 32.36], [-2.13, 5.37, 31.33], [-7.02, 6.55, 53.36], [-9.92, 3.05, 52.24], [-8.94, 5.41, 51.46], [-5.58, 5.41, 49.93], [-7.99, 5.96, 49.02], [-8.9, 3.63, 48.07], [-7.04, 6.52, 46.62], [-9.84, 3.09, 45.67], [-8.92, 5.42, 44.72], [-5.57, 5.42, 43.27], [-7.98, 5.97, 42.32], [-8.9, 3.63, 41.37], [-7.04, 6.52, 39.92], [-9.84, 3.09, 38.97], [-8.92, 5.42, 38.03], [-5.57, 5.42, 36.57], [-7.97, 5.95, 35.6], [-8.92, 3.67, 34.63], [-6.94, 6.42, 33.24], [-9.9, 3.43, 32.22], [-8.99, 5.67, 31.25]], "relaxed_positions_A": [[-8.94, 3.12, 7.12], [-6.7, 4.41, 7.51], [-8.94, 6.92, 7.64], [-8.94, 0.69, 7.98], [-6.7, 1.92, 8.84], [-6.7, 4.85, 10.18], [-8.94, 6.15, 10.95], [-6.7, 8.62, 11.21], [-6.7, 2.46, 11.45], [-8.94, 3.74, 12.2], [-8.94, 6.6, 13.66], [-6.7, 7.89, 14.45], [-6.7, 1.71, 14.66], [-8.94, 4.18, 14.86], [-6.7, 5.48, 15.66], [-6.7, 8.33, 17.12], [-6.7, 0.98, 17.91], [-8.94, 3.45, 18.12], [-6.7, 5.92, 18.32], [-8.94, 7.21, 19.12], [-6.7, 1.42, 20.58], [-8.94, 2.71, 21.37], [-6.7, 5.18, 21.58], [-8.94, 7.65, 21.78], [-8.94, 0.3, 22.58], [-8.94, 3.15, 24.04], [-6.72, 4.4, 24.91], [-8.92, 6.93, 25.08], [-8.94, 0.71, 25.28], [-6.76, 1.97, 26.05], [-6.63, 4.88, 27.57], [-8.94, 6.06, 28.47], [-6.74, 8.47, 29.21], [-6.63, 2.46, 28.91], [-9.03, 3.52, 29.21], [-4.47, 3.12, 7.12], [-2.23, 4.41, 7.51], [-4.47, 6.92, 7.64], [-4.47, 0.69, 7.98], [-2.24, 1.92, 8.84], [-2.23, 4.85, 10.18], [-4.47, 6.15, 10.95], [-2.24, 8.62, 11.21], [-2.24, 2.46, 11.45], [-4.47, 3.74, 12.2], [-4.47, 6.6, 13.66], [-2.23, 7.89, 14.45], [-2.23, 1.71, 14.66], [-4.47, 4.18, 14.86], [-2.23, 5.48, 15.66], [-2.23, 8.33, 17.12], [-2.23, 0.98, 17.91], [-4.47, 3.45, 18.12], [-2.23, 5.92, 18.32], [-4.47, 7.21, 19.12], [-2.23, 1.42, 20.58], [-4.47, 2.71, 21.37], [-2.23, 5.18, 21.58], [-4.47, 7.65, 21.78], [-4.47, 0.3, 22.58], [-4.47, 3.15, 24.04], [-2.25, 4.45, 24.77], [-4.51, 6.92, 25.08], [-4.51, 0.73, 25.23], [-2.28, 2.04, 25.94], [-2.3, 4.94, 27.42], [-4.5, 6.2, 28.3], [-2.11, 8.62, 28.43], [-2.36, 2.52, 28.54], [-4.38, 3.89, 29.6], [-0.0, 3.12, 7.12], [-11.17, 4.41, 7.51], [-0.0, 6.92, 7.64], [-0.0, 0.69, 7.98], [-11.17, 1.92, 8.84], [-11.17, 4.85, 10.18], [-0.0, 6.15, 10.95], [-11.17, 8.62, 11.21], [-11.17, 2.46, 11.45], [0.0, 3.74, 12.2], [0.0, 6.6, 13.66], [-11.17, 7.89, 14.45], [-11.17, 1.71, 14.66], [0.0, 4.18, 14.86], [-11.17, 5.48, 15.66], [-11.17, 8.33, 17.12], [-11.17, 0.98, 17.91], [0.0, 3.45, 18.12], [-11.17, 5.92, 18.32], [0.0, 7.21, 19.12], [-11.17, 1.42, 20.58], [0.0, 2.71, 21.37], [-11.17, 5.18, 21.58], [0.0, 7.65, 21.78], [0.0, 0.3, 22.58], [0.0, 3.15, 24.04], [-11.14, 4.45, 24.8], [-0.0, 6.89, 24.99], [-0.0, 0.74, 25.22], [-11.14, 2.0, 26.01], [-11.2, 4.86, 27.44], [0.04, 6.17, 28.16], [-0.14, 0.06, 28.43], [-11.21, 2.4, 28.63], [-0.03, 3.76, 29.1], [-10.7, 0.81, 53.39], [-11.36, 5.96, 52.27], [-10.39, 8.32, 51.49], [-7.03, 8.32, 49.96], [-11.67, 0.23, 49.06], [-10.34, 6.54, 48.11], [-10.72, 0.78, 46.65], [-11.29, 6.0, 45.7], [-10.37, 8.33, 44.76], [-7.01, 8.33, 43.3], [-11.66, 0.23, 42.36], [-10.34, 6.54, 41.41], [-10.72, 0.78, 39.96], [-11.29, 6.0, 39.01], [-10.37, 8.33, 38.07], [-7.01, 8.33, 36.61], [-11.6, 0.28, 35.65], [-10.34, 6.61, 34.76], [-10.43, 0.9, 33.22], [-11.27, 6.17, 32.46], [-10.23, 8.41, 31.51], [-4.0, 0.81, 53.39], [-4.66, 5.96, 52.27], [-3.69, 8.32, 51.49], [-0.33, 8.32, 49.96], [-4.97, 0.23, 49.06], [-3.64, 6.54, 48.11], [-4.02, 0.78, 46.65], [-4.59, 6.0, 45.7], [-3.67, 8.33, 44.76], [-0.31, 8.33, 43.3], [-4.96, 0.23, 42.36], [-3.64, 6.54, 41.41], [-4.02, 0.78, 39.96], [-4.59, 6.0, 39.01], [-3.67, 8.33, 38.07], [-0.31, 8.33, 36.61], [-4.93, 0.22, 35.66], [-3.62, 6.52, 34.74], [-3.95, 0.74, 33.28], [-4.46, 5.86, 32.41], [-3.52, 8.12, 31.37], [-12.19, 3.7, 53.39], [-1.68, 0.2, 52.27], [-0.71, 2.56, 51.49], [-10.75, 2.56, 49.96], [0.24, 3.11, 49.06], [-0.66, 0.78, 48.11], [-12.21, 3.66, 46.65], [-1.61, 0.23, 45.7], [-0.69, 2.57, 44.76], [-10.74, 2.56, 43.3], [0.26, 3.11, 42.36], [-0.66, 0.78, 41.41], [-12.21, 3.66, 39.96], [-1.61, 0.23, 39.01], [-0.69, 2.57, 38.07], [-10.74, 2.56, 36.61], [0.27, 3.14, 35.67], [-0.61, 0.81, 34.78], [-12.17, 3.76, 33.31], [-1.48, 0.27, 32.47], [-0.64, 2.55, 31.51], [-5.49, 3.7, 53.39], [-8.38, 0.2, 52.27], [-7.41, 2.56, 51.49], [-4.05, 2.56, 49.96], [-6.46, 3.11, 49.06], [-7.37, 0.78, 48.11], [-5.51, 3.66, 46.65], [-8.31, 0.23, 45.7], [-7.39, 2.57, 44.76], [-4.03, 2.56, 43.3], [-6.45, 3.11, 42.36], [-7.37, 0.78, 41.41], [-5.51, 3.66, 39.96], [-8.31, 0.23, 39.01], [-7.39, 2.57, 38.07], [-4.03, 2.56, 36.61], [-6.47, 3.1, 35.62], [-7.33, 0.75, 34.78], [-5.47, 3.6, 33.24], [-5.76, 8.54, 32.48], [-7.59, 2.33, 31.63], [-0.28, 6.58, 53.39], [-3.17, 3.08, 52.27], [-2.2, 5.44, 51.49], [1.16, 5.44, 49.96], [-1.25, 5.99, 49.06], [-2.15, 3.66, 48.11], [-0.29, 6.54, 46.65], [-3.1, 3.12, 45.7], [-2.18, 5.45, 44.76], [1.18, 5.44, 43.3], [-1.23, 5.99, 42.36], [-2.15, 3.66, 41.41], [-0.29, 6.54, 39.96], [-3.1, 3.12, 39.01], [-2.18, 5.45, 38.07], [1.18, 5.44, 36.61], [-1.23, 6.0, 35.66], [-2.14, 3.67, 34.75], [-0.28, 6.57, 33.28], [-3.03, 3.09, 32.44], [-2.12, 5.34, 31.32], [-6.98, 6.58, 53.39], [-9.87, 3.08, 52.27], [-8.9, 5.44, 51.49], [-5.54, 5.44, 49.96], [-7.95, 5.99, 49.06], [-8.86, 3.66, 48.11], [-7.0, 6.54, 46.65], [-9.8, 3.12, 45.7], [-8.88, 5.45, 44.76], [-5.52, 5.44, 43.3], [-7.94, 5.99, 42.36], [-8.86, 3.66, 41.41], [-7.0, 6.54, 39.96], [-9.8, 3.12, 39.01], [-8.88, 5.45, 38.07], [-5.52, 5.44, 36.61], [-7.94, 5.96, 35.62], [-8.88, 3.69, 34.66], [-6.89, 6.45, 33.26], [-9.86, 3.46, 32.25], [-8.98, 5.67, 31.28]], "largest_force_eV_per_A": 0.055}, "notes_on_the_results": {"warnings": ["Alone, the slab of RuSb₂ has states deep in its gap, as a face that isn't fully reconstructed does. Its bare levels, the dipole and the work may therefore be far from a real surface's, and so may the line-up where the crystals hardly bond.", "The joined cell has next to no gap in r²SCAN, so the offsets depend on how the states there are filled."]}, "run_times": ["structure search with the learned potential PET-MAD and D3 (231 atoms): 389 s on 16 vCPUs (AMD EPYC).", "r²SCAN+rVV10 potentials and edges of a bulk crystal in our DFT code, 2 runs (5 to 6 atoms): 4 to 5 s each on 16 vCPUs (AMD EPYC).", "HSE06 band edges of a bulk crystal in our DFT code, 2 runs (5 to 6 atoms): 6 to 38 s each on 16 vCPUs (AMD EPYC, Intel Xeon).", "r²SCAN+rVV10 relaxation of a slab in our DFT code, 3 runs (105 to 231 atoms): 173 to 1,617 s each on 16 vCPUs (Intel Xeon).", "r²SCAN+rVV10 single point of a slab in our DFT code (231 atoms): 421 s on 60 vCPUs (Intel Xeon).", "r²SCAN+rVV10 single point of a slab in our DFT code, 2 runs (105 to 126 atoms): 164 to 352 s each on 16 vCPUs (Intel Xeon).", "r²SCAN+rVV10 single point of a slab in our DFT code, with no result as it stopped with an error, 2 runs: 428 to 438 s each on 16 vCPUs (Intel Xeon)."]}